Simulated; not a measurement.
{"property": "nucleation of a metal on a surface: a small cluster, flat against heaped", "metal": "Zn", "atoms": 6, "substrate": "Ru(0001)", "series": ["Zn clusters on Ru(0001), by the number of atoms", "Clusters of 6 atoms on Ru(0001), by the metal", "Clusters of 6 Zn atoms, by the substrate"], "slab": "The slab was cut from the bulk crystal, and its lowest 32 atoms are held. Its cell has 64 atoms.", "method": "Plane-wave PAW DFT, with a dipole correction, a 3×3 k-mesh and 0.15 eV of Gaussian smearing, from which the energies are extrapolated to none. r²SCAN+rVV10 (cutoff 450 eV) chose the structures. RPBE (420 eV) and PBEsol (420 eV) relaxed those again wherever they give a value, with no wider search. Each of these has its own lattice constant, with r²SCAN+rVV10's c/a. In the DFT code each final energy had a search for lower electronic states with collinear spins, which doesn't try every magnetic order. There is no spin–orbit, zero-point or thermal term, and no vibrations were calculated. The free atom is in each method's lowest state, which needn't be the real atom's.", "search": "The learned potentials PET-MAD-S v1.6.0 and PET-OMat-S v1.0.0 (with D3) relaxed 240 random, grown and altered starts, and any that split or came within 4.3 Å of its periodic image was dropped. r²SCAN+rVV10 at 450 eV on a 2×2 k-mesh shifted off Γ began to relax 13 of their low structures, and went on with 4, of which 4 had the full settings. A potential also chose some of the relaxations' steps, but every structure here ends on DFT's own forces (at most 0.06 eV/Å, or 0.08 in the other relaxed methods).", "definitions": "A cluster is heaped if an atom sits on top of others, or stands over 1.2 Å above one and clearly further from the slab, so an upright one counts. Any other is called flat, and can be tilted, puckered or even three-dimensional. Either may be a saddle. One under which a bond of the slab has parted counts apart, as reacted. Reactions, alloying and defects weren't searched for. But for their difference, the energies are of the lower of flat and heaped, and a positive binding is a gain.", "known_errors": "This method missed our own marks against measurements. In r²SCAN+rVV10, dimers' binding on metals had a median error of 47% (0.09 eV; always guessing the measured median gives 34%), too strong in 6 of 14, with the right sign in 10 of 11 changes over 0.1 eV. Lone atoms' binding, nearly all on metals, had a median error of 26% (0.53 eV; always guessing the measured median gives 15%), too strong in 21 of 26, with the right sign in 48 of 62 changes over 0.1 eV. Whether the flat cluster of six is the lower gave the observed wetting in 50 of 59 pairs, and wrongly said 'wets' in 9 and 'does not wet' in 0, while guessing that metals alone are wetted gets 50. No nitride, silica or passivated face was among these. A search of twice the effort from another seed, on 25 random pairs of this sort, ended over 0.1 eV lower for 8 of 129 structures and as much higher for 1 (by at most 1.2 eV, or 11% of that one's binding against free atoms). It found 6 forms that the first hadn't, and missed 3. With a denser mesh (and a metal one layer thicker) or a wider sheet, the binding per atom of 12 clusters of four against free atoms moved by at most 0.09 eV (2%). Heaped less flat moved by at most 0.11 eV (10% of its mean size), but for one case whose new search missed the lowest heap, by 2.0 eV.", "doubts": ["Some of these results are doubtful; see the notes after them."], "energies_eV": {"heaped less flat, for the whole cluster (positive if flat is lower)": {"r²SCAN+rVV10": 1.08, "RPBE": 0.8, "PBEsol": 1.03}, "binding per atom, against lone adatoms": {"r²SCAN+rVV10": 0.16, "RPBE": 0.06, "PBEsol": 0.15}, "binding of the last atom, against a lone adatom": {"r²SCAN+rVV10": 0.37, "RPBE": 0.21, "PBEsol": 0.35}, "energy per atom over the bulk metal": {"r²SCAN+rVV10": -0.54, "RPBE": -0.55, "PBEsol": -0.54}, "binding per atom, against free atoms": {"r²SCAN+rVV10": 2.23, "RPBE": 1.29, "PBEsol": 2.12}, "binding against two clusters, of 4 and 2 atoms": {"r²SCAN+rVV10": 0.66, "RPBE": 0.35, "PBEsol": 0.64}, "binding against two clusters, of 3 and 3 atoms": {"r²SCAN+rVV10": 0.59, "RPBE": 0.33, "PBEsol": 0.55}}, "agreement_on_the_sign": {"heaped less flat, for the whole cluster (positive if flat is lower)": "all 3 methods agree", "binding per atom, against lone adatoms": "all 3 methods agree"}, "structures_in_r²SCAN+rVV10": {"surface_cell_ang": [[10.79, 0.0], [5.39, 9.34]], "flat": {"shape": "planar", "raised_atoms": 0, "distances_between_neighbours_ang": [2.64, 2.64, 2.64, 2.64, 2.64, 2.64, 2.68, 2.68, 2.68], "each_atom's_nearest_in_the_slab_ang": ["Ru 2.56, Ru 2.56, Ru 2.62", "Ru 2.56, Ru 2.56, Ru 2.62", "Ru 2.62, Ru 2.62, Ru 2.67", "Ru 2.62, Ru 2.62, Ru 2.67", "Ru 2.56, Ru 2.56, Ru 2.62", "Ru 2.62, Ru 2.62, Ru 2.67"], "heights_over_the_clean_slab's_highest_atom_but_H_ang": [2.05, 2.05, 2.12, 2.12, 2.05, 2.12], "largest_move_of_a_slab_atom_but_H_ang": 0.06, "bader_charge_e": 0.78, "atoms'_Hirshfeld_moments_muB": [0.0, 0.0, 0.0, 0.0, 0.0, 0.0], "moment_of_the_cell_muB": 0.0, "work_function_eV": 4.4, "binding_within_the_cluster_lifted_off_and_frozen_eV": 1.61, "binding_of_that_frozen_cluster_to_the_slab_eV": 11.76, "distance_to_its_periodic_image_ang": 5.5, "atoms_from_its_middle_ang": ["Zn 0.00 -3.05 -0.04", "Zn 2.64 1.53 -0.04", "Zn 0.00 1.55 0.04", "Zn 1.34 -0.77 0.04", "Zn -2.64 1.53 -0.04", "Zn -1.34 -0.77 0.04"], "nearest_slab_atoms_ang": ["Ru -2.73 -0.04 -2.06", "Ru 1.33 2.39 -2.06", "Ru 2.73 -0.04 -2.06", "Ru -1.40 -2.34 -2.06", "Ru -1.33 2.39 -2.06", "Ru 1.40 -2.34 -2.06", "Ru 0.00 -4.70 -2.07", "Ru -4.07 2.35 -2.07", "Ru 4.07 2.35 -2.07", "Ru 0.00 0.00 -2.13"]}, "heaped": {"shape": "three-dimensional", "raised_atoms": 1, "distances_between_neighbours_ang": [2.47, 2.47, 2.48, 2.48, 2.75, 2.75, 2.76, 2.89, 3.11, 3.14], "each_atom's_nearest_in_the_slab_ang": ["Ru 2.59, Ru 2.59, Ru 2.61", "Ru 2.58, Ru 2.58, Ru 2.62", "Ru 3.64", "Ru 2.58, Ru 2.58, Ru 2.65", "Ru 2.58, Ru 2.59, Ru 2.66", "Ru 2.54, Ru 2.58, Ru 2.58"], "heights_over_the_clean_slab's_highest_atom_but_H_ang": [2.08, 2.08, 3.38, 2.08, 2.08, 2.01], "largest_move_of_a_slab_atom_but_H_ang": 0.06, "bader_charge_e": 0.76, "atoms'_Hirshfeld_moments_muB": [0.0, 0.0, 0.0, 0.0, 0.0, 0.0], "moment_of_the_cell_muB": 0.0, "work_function_eV": 4.33, "binding_within_the_cluster_lifted_off_and_frozen_eV": 1.68, "binding_of_that_frozen_cluster_to_the_slab_eV": 10.62, "distance_to_its_periodic_image_ang": 5.6, "atoms_from_its_middle_ang": ["Zn 1.22 -2.30 -0.21", "Zn 2.62 0.08 -0.21", "Zn 0.55 -0.31 1.10", "Zn -0.07 1.71 -0.21", "Zn -1.50 -0.80 -0.20", "Zn -2.82 1.62 -0.28"], "nearest_slab_atoms_ang": ["Ru -1.47 0.85 -2.28", "Ru -0.15 -1.50 -2.28", "Ru -4.24 0.84 -2.28", "Ru 3.93 0.87 -2.28", "Ru 1.22 0.88 -2.28", "Ru -0.14 3.25 -2.28", "Ru -2.85 3.25 -2.28", "Ru 2.58 -1.49 -2.26", "Ru 1.21 -3.84 -2.28", "Ru -2.89 -1.50 -2.27"]}}, "lone_adatom": {"binding_against_the_free_atom_eV": {"r²SCAN+rVV10": 2.07, "RPBE": 1.23, "PBEsol": 1.98}, "in_r²SCAN+rVV10": {"each_atom's_nearest_in_the_slab_ang": ["Ru 2.54, Ru 2.54, Ru 2.54"], "heights_over_the_clean_slab's_highest_atom_but_H_ang": [1.97], "largest_move_of_a_slab_atom_but_H_ang": 0.06, "bader_charge_e": 0.22, "atoms'_Hirshfeld_moments_muB": [0.0], "moment_of_the_cell_muB": 0.0, "work_function_eV": 4.77}}, "free_atom's_unpaired_electrons": {"r²SCAN+rVV10": 0.0, "RPBE": 0.0, "PBEsol": 0.0}, "bulk_metal_cohesive_energy_eV": {"r²SCAN+rVV10": 1.69, "RPBE": 0.74, "PBEsol": 1.58}, "clean_slab_in_r²SCAN+rVV10": {"work_function_eV": 5.15}, "other_runs": "Those of the lone adatom, the clean slab and the other references are in this pair's record of two atoms, and each smaller cluster's in its own.", "notes_on_the_results": {"doubts": ["With 4, 5 and 6 Zn a learned potential gave a lower structure that came too near its periodic image, such as an endless chain, so a larger cell may hold a lower and longer shape.", "The program questioned the state or energy of the lone adatom in r²SCAN+rVV10 (unconfirmed_nonmagnetic_state) and the heaped cluster of 5 in r²SCAN+rVV10 (unconfirmed_nonmagnetic_state)."]}, "run_times": ["search for a cluster's structures on the learned potential PET-MAD-S v1.6.0 (70 atoms): 514 s on 8 vCPUs (Intel Xeon).", "search for a cluster's structures on the learned potential PET-OMat-S v1.0.0 (70 atoms): 254 s on 8 vCPUs (Intel Xeon).", "r²SCAN+rVV10 points of a first look at a cluster (first steps chosen on PET-MAD-S v1.6.0, corrected to them), in the DFT code, 7 runs (70 atoms): 88 to 206 s each on 8 vCPUs (AMD EPYC 9755, Intel Xeon).", "r²SCAN+rVV10 points of a first look at a cluster (first steps chosen on PET-OMat-S v1.0.0, corrected to them), in the DFT code, 6 runs (70 atoms): 71 to 151 s each on 8 vCPUs (AMD EPYC, AMD EPYC 9755, Intel Xeon).", "r²SCAN+rVV10 points that relax a cluster, with the search for lower states (first steps chosen on PET-MAD-S v1.6.0, corrected to them), in the DFT code, 3 runs (70 atoms): 1,158 to 2,494 s each on 16 vCPUs (AMD EPYC, Intel Xeon).", "r²SCAN+rVV10 points that relax a cluster, with the search for lower states (first steps chosen on PET-OMat-S v1.0.0, corrected to them), in the DFT code (70 atoms): 2,687 s on 16 vCPUs (Intel Xeon).", "RPBE points that relax a cluster, with the search for lower states (first steps chosen on PET-OMat-S v1.0.0, corrected to them), in the DFT code (70 atoms): 222 s on 16 vCPUs (AMD EPYC).", "PBEsol points that relax a cluster, with the search for lower states (first steps chosen on PET-OMat-S v1.0.0, corrected to them), in the DFT code (70 atoms): 271 s on 16 vCPUs (Intel Xeon).", "r²SCAN+rVV10 single points of a cluster lifted off its slab, with the search for lower states, in the DFT code, 2 runs (6 atoms): 51 to 131 s each on 8 vCPUs (AMD EPYC 9755, Intel Xeon).", "RPBE points that relax a cluster, with the search for lower states (first steps chosen on PET-MAD-S v1.6.0, corrected to them), in the DFT code (70 atoms): 244 s on 16 vCPUs (AMD EPYC).", "PBEsol points that relax a cluster, with the search for lower states (first steps chosen on PET-MAD-S v1.6.0, corrected to them), in the DFT code (70 atoms): 259 s on 16 vCPUs (AMD EPYC)."]}